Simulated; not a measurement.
{"material": "P2₁3 PtAl(111) on Pnma Tl₂BeF₄(100)", "family": "metals on semiconductors and insulators", "design": {"substrate": "Tl2BeF4", "film": "PtAl", "fit": 1}, "method": "One abrupt interface between two stoichiometric slabs in vacuum, at 0 K, with the film strained to the substrate. Indices are on the axes of each space group's standard setting. Each crystal was relaxed beforehand in r²SCAN+rVV10 in VASP. The learned potential PET-MAD ranked its faces and endings, and with D3 chose the arrangement, and but for magnetic metals and some other magnets set the film's thinning and inner displacements and each slab's far face, which DFT holds as they are. r²SCAN+rVV10 in our DFT code (PAW, 480 eV, dipole correction) relaxed up to 6 Å on each side of the interface, and the same atoms of each slab alone, for up to three pairs of endings. The values are those of the pair with the highest work of separation less the cost of its two cuts, which is the potential's less what the bare slabs gain in DFT. Band edges are those of the unstrained bulk crystals in HSE06, plus any spin–orbit shift from r²SCAN in VASP, lined up by the atoms' potentials in each slab's middle, and followed to the interface along any field there.", "check_against_measurements": {"summary": "The barriers were compared with published measurements on 249 pairs, whatever face was measured and with a pair's two barriers related by its measured gap, and were 0.45 eV off for electrons and 0.53 for holes (root mean square), with the largest misses on wide gaps. Their differences between two substrates under one metal beat predicting none, though for electrons only narrowly without the gaps of over 5 eV, but those between two metals on one substrate didn't: they were 0.44 eV off against 0.38, though 70% of those measured at 0.2 eV or more had the right sign. The works were compared with those of 62 pairs, mostly from liquid drops on ceramics or glass and then raised by 28% (the median by which the solid metals' calculated surface energies exceed their liquids' measured surface tensions), and were 0.76 J/m² too high on average, most of all on nitrides, SiC and diamond, and their differences were worse than predicting none (1.04 against 0.54 J/m²). The dipole is unchecked. Where two metals' barriers were calculated to differ by 0.65 eV or more, the measured difference was typically a third of that, so a ranking of metals is the calculation's, and may not hold in real contacts. The 25 electron barriers that were calculated at 0.6 eV or less, with 1.5 eV or more for holes, were 0.5 eV too low on average. About a fifth of the library was added after this comparison: most of its magnets, ordered alloys and semimetals, every crystal of over 24 atoms, and those with Pr, Nd or a noble gas. Eleven electron barriers with those metals, seven of them Cr's, were then 0.77 eV off, or 0.43 without Cr on BN, which was 2.2 eV too low. Three more were stopped unfinished.", "properties": {"electron barrier": {"bar": "missed, with an error in a change of substrate of 0.63 eV, against a bar of 0.40 and 1.31 for predicting no change", "least_change_taken_as_resolved": "0.65 eV"}, "hole barrier": {"bar": "missed, with an error in a change of substrate of 0.80 eV, against a bar of 0.40 and 1.71 for predicting no change", "least_change_taken_as_resolved": "0.8 eV"}}, "failed": {"a barrier's change between two metals on one substrate": "an error of 0.44 eV, against a bar of 0.40 and 0.38 for predicting no change", "work of separation": "an error in a change of 1.04 J/m², against a bar of 0.45 and 0.54 for predicting no change"}}, "known_limit": "Against measurements of liquid metals on crystals with a gap, this method's works of separation did worse than predicting no change. They are those of ideal, clean faces, and can be many times the measured ones, above all on diamond, SiC and nitrides.", "warnings": ["Only those faces of Tl₂BeF₄ that have small cells were tried, so it may have one of lower energy.", "Nothing tests how far the two crystals would react in time, or whether this interface could be grown. Other faces, endings or oxygen contents can give very different values."], "caution": "Some of these results are doubtful; see the notes after them.", "substrate": {"formula": "Tl2BeF4", "space_group": "Pnma", "lattice_lengths_A": [7.598, 5.732, 10.187], "face": "(100)", "cells_in_the_ending": 1, "outer_planes_before_relaxing": "Tl, F at 0.4 Å, TlF₃ at 1.5 Å, Be₂ at 2.0 Å (the cut goes through a plane of Tl₂F, and leaves it partly filled, with Tl)", "on_the_relaxed_bare_face": "each element's outermost atom lies at a depth of 0.0 Å for Tl, 0.5 Å for F and 1.9 Å for Be", "hse06_gap_eV": 5.07, "r2scan_rvv10_gap_without_spin_orbit_coupling_eV": 4.61, "spin_orbit_coupling_included": true, "bare_ionisation_energy_eV": 7.1, "bare_electron_affinity_eV": 2.03}, "film": {"formula": "PtAl", "space_group": "P2_13", "lattice_lengths_A": [4.869, 4.869, 4.869], "face": "(111)", "cells_in_the_ending": 1, "outer_planes_before_relaxing": "PtAl, Pt₃ at 1.1 Å, Al₃ at 1.9 Å, PtAl at 2.9 Å", "on_the_relaxed_bare_face": "each element's outermost atom lies at a depth of 0.0 Å for Pt and 0.1 Å for Al", "note": "The lattice lengths are the unstrained crystal's, and the bare levels the strained film's.", "bare_work_function_eV": 4.61}, "fit": "3 cells of PtAl(111) on 2 of Tl₂BeF₄(100), with [11-2] along [010], in 116.8 Å² and 260 atoms; the film is strained by −1.4% and −3.9% in the plane and +2.8% along its normal", "values": {"electron_barrier_eV": 1.73, "hole_barrier_eV": 3.34, "work_of_separation_J_per_m2": 1.0, "shortest_distance_across_A": 1.76, "interface_dipole_eV": 0.85}, "standard_errors": {"work_of_separation_J_per_m2": 0.04, "electron_barrier_eV": 0.09, "hole_barrier_eV": 0.09, "interface_dipole_eV": 0.02}, "definitions": {"electron_barrier_eV": "The substrate's conduction edge less the Fermi level.", "hole_barrier_eV": "The Fermi level less the substrate's valence edge.", "work_of_separation_J_per_m2": "The energy to part the interface into two relaxed slabs, with the film still strained.", "shortest_distance_across_A": "The shortest distance between an atom of the substrate and one of the film.", "interface_dipole_eV": "How far joining raises the film's levels against the substrate's, from where a common vacuum level puts them.", "standard_errors": "Rough allowances for tied endings, a field in a slab, charge in r²SCAN's bands or a semimetal's gap on the k-mesh. They aren't statistical, and leave out the method's own error."}, "search": ["the learned potential PET-MAD, with D3's dispersion, relaxed 48 placings of 3 pairs of endings, and has a work of separation of 1.11 J/m² for this one", "Tl₂BeF₄ ends, before relaxing and in one cell of its face, in Tl, F at 0.4 Å, TlF₃ at 1.5 Å, Be₂ at 2.0 Å (the cut goes through a plane of Tl₂F, and leaves it partly filled, with Tl)", "PtAl ends, before relaxing and in one cell of its face, in PtAl, Pt₃ at 1.1 Å, Al₃ at 1.9 Å, PtAl at 2.9 Å", "PtAl is chiral, and the search may have laid it in either hand"], "other_endings": ["in the same DFT with PtAl ending in Al, Pt₃ at 0.9 Å, Al₃ at 1.8 Å, PtAl at 2.7 Å, which ranks 0.10 J/m² behind: electron barrier 1.91 eV, hole barrier 3.16 eV, dipole +0.82 eV and work of separation 0.92 J/m², with a bare work function of 4.76 eV for PtAl and Al–F nearest across (its joined cell's furthest atom, of Tl, moved 1.71 Å; less sure, for a rearranged joined cell)", "in the same DFT with PtAl ending in Pt₃, Al₃ at 0.9 Å, PtAl at 1.8 Å, Pt₃ at 2.8 Å, which ranks 0.75 J/m² behind: electron barrier 2.60 eV, hole barrier 2.46 eV, dipole +0.62 eV and work of separation 0.46 J/m², with a bare work function of 5.25 eV for PtAl and Pt–F nearest across (its joined cell's furthest atom, of Tl, moved 0.69 Å)", "another pair of endings ties with the first, in this ranking or in the potential's alone, so its values could have come first"], "bonding": "shortest distance across 1.76 Å (Al–F, the film's atom first); contacts within 1.17 times their covalent radii and 0.7 Å of both atoms' shortest: Al–F 2.6 per nm² at 1.76–1.80 Å, Pt–Tl 8.6 per nm² at 2.71–3.09 Å", "structure": {"cell_A": [[-11.463, 0.0, 0.0], [-5.732, -10.187, 0.0], [0.0, 0.0, 48.0]], "symbols": "Tl F Tl F F F Be Be F F F Tl F Tl Tl F Tl F F F Be Be F F F Tl F Tl Tl F Tl F F F Be Be F F F Tl F Tl Tl F Tl F F F Be Be F F F Tl F Tl Tl F Tl F F F Be Be F F F Tl F Tl Tl F Tl F F F Be Be F F F Tl F Tl Tl F Tl F F F Be Be F F F Tl F Tl Tl F Tl F F F Be Be F F F Tl F Tl Tl F Tl F F F Be Be F F F Tl F Tl Tl F Tl F F F Be Be F F F Tl F Tl Al Al Al Pt Pt Pt Al Pt Al Al Al Pt Pt Pt Al Pt Al Al Al Pt Pt Pt Al Pt Al Al Al Pt Pt Pt Al Pt Al Al Al Pt Pt Pt Al Pt Al Al Al Pt Pt Pt Al Pt Al Al Al Pt Pt Pt Al Pt Al Al Al Pt Pt Pt Al Pt Al Al Al Pt Pt Pt Al Pt Al Al Al Pt Pt Pt Al Pt Al Al Al Pt Pt Pt Al Pt Al Al Al Pt Pt Pt Al Pt Al Al Al Pt Pt Pt Al Pt Al Al Al Pt Pt Pt Al Pt Al Al Al Pt Pt Pt Al Pt", "substrate_atoms": 140, "positions_from_the_learned_potential_A": [[-7.23, -7.18, 6.99], [-7.17, -3.84, 7.58], [-7.18, -1.3, 8.37], [-11.18, -8.3, 8.33], [-8.65, -8.77, 8.34], [-10.32, -0.52, 8.54], [-7.19, -4.31, 9.02], [-10.05, -9.22, 8.91], [-7.21, -5.89, 9.12], [-5.93, -3.79, 9.8], [-8.43, -3.77, 9.78], [-10.06, -5.91, 9.88], [-10.02, -9.07, 10.46], [-7.16, -8.31, 10.81], [-10.04, -1.86, 10.95], [-7.16, -0.93, 11.29], [-7.17, -4.12, 12.34], [-11.3, -6.6, 12.42], [-8.76, -6.61, 12.42], [-10.03, -4.44, 12.51], [-7.16, -0.83, 12.84], [-10.03, -5.92, 13.01], [-7.16, -9.53, 13.34], [-5.89, -1.51, 13.42], [-8.44, -1.51, 13.42], [-10.03, -9.26, 13.57], [-10.03, -6.01, 14.55], [-7.16, -7.04, 14.72], [-10.03, -3.15, 14.92], [-7.16, -4.17, 15.1], [-7.16, -0.93, 16.08], [-11.3, -8.68, 16.23], [-8.76, -8.68, 16.23], [-10.03, -0.65, 16.31], [-7.16, -4.26, 16.64], [-10.03, -9.36, 16.81], [-7.16, -5.75, 17.14], [-5.89, -3.59, 17.22], [-8.44, -3.59, 17.22], [-10.03, -6.02, 17.37], [-10.03, -9.27, 18.35], [-7.16, -8.24, 18.52], [-10.03, -1.94, 18.72], [-7.16, -0.92, 18.89], [-7.16, -4.17, 19.88], [-11.3, -6.6, 20.03], [-8.76, -6.6, 20.03], [-10.03, -4.44, 20.11], [-7.16, -0.83, 20.44], [-10.03, -5.91, 20.58], [-7.2, -9.54, 20.93], [-5.89, -1.51, 21.02], [-8.4, -1.54, 21.04], [-10.05, -9.26, 21.01], [-10.1, -5.95, 22.12], [-7.9, -7.22, 23.12], [-9.81, -3.26, 22.81], [-7.03, -4.84, 23.54], [-7.29, -0.72, 23.56], [-11.11, -8.94, 23.64], [-9.19, -8.84, 25.34], [-10.31, -0.5, 23.72], [-6.92, -4.35, 24.97], [-10.45, -9.52, 24.89], [-6.52, -5.65, 25.97], [-5.72, -3.39, 25.07], [-8.19, -3.75, 25.5], [-9.98, -6.04, 26.15], [-11.66, -9.35, 26.02], [-9.5, -0.74, 26.36], [-12.96, -7.18, 6.99], [-12.9, -3.84, 7.58], [-1.45, -1.3, 8.37], [-5.45, -8.3, 8.33], [-14.38, -8.77, 8.34], [-4.58, -0.52, 8.54], [-12.92, -4.31, 9.02], [-15.78, -9.22, 8.91], [-12.94, -5.89, 9.12], [-11.66, -3.79, 9.8], [-2.7, -3.77, 9.78], [-4.32, -5.91, 9.88], [-15.75, -9.07, 10.46], [-12.9, -8.31, 10.81], [-4.31, -1.86, 10.95], [-1.43, -0.93, 11.29], [-12.9, -4.12, 12.34], [-5.56, -6.6, 12.42], [-14.49, -6.61, 12.42], [-4.3, -4.44, 12.51], [-1.43, -0.83, 12.84], [-4.3, -5.92, 13.01], [-12.9, -9.53, 13.34], [-11.62, -1.51, 13.42], [-2.7, -1.51, 13.42], [-15.76, -9.26, 13.57], [-4.3, -6.01, 14.55], [-12.9, -7.04, 14.72], [-4.3, -3.15, 14.92], [-12.9, -4.17, 15.1], [-1.43, -0.93, 16.08], [-5.57, -8.68, 16.23], [-14.49, -8.68, 16.23], [-4.3, -0.65, 16.31], [-12.9, -4.26, 16.64], [-15.76, -9.36, 16.81], [-12.9, -5.75, 17.14], [-11.62, -3.59, 17.22], [-2.7, -3.59, 17.22], [-4.3, -6.02, 17.37], [-15.76, -9.27, 18.35], [-12.9, -8.24, 18.52], [-4.3, -1.94, 18.72], [-1.43, -0.92, 18.89], [-12.9, -4.17, 19.88], [-5.57, -6.6, 20.03], [-14.49, -6.6, 20.03], [-4.3, -4.44, 20.11], [-1.43, -0.83, 20.44], [-4.3, -5.93, 20.61], [-12.87, -9.54, 20.97], [-11.65, -1.54, 21.04], [-2.71, -1.54, 21.03], [-15.8, -9.16, 20.95], [-4.17, -5.92, 22.14], [-12.79, -6.84, 22.64], [-4.4, -3.27, 22.64], [-12.32, -3.44, 23.53], [-1.53, -0.71, 23.62], [-5.57, -8.45, 23.15], [-14.5, -8.71, 23.62], [-4.53, -0.86, 24.73], [-12.84, -3.82, 24.91], [-15.96, -9.15, 23.98], [-12.64, -5.27, 25.26], [-12.06, -2.84, 25.99], [-2.86, -3.38, 25.0], [-3.77, -6.44, 25.41], [-16.2, -8.84, 25.47], [-4.28, -2.4, 26.6], [-11.63, -4.37, 41.01], [-2.11, -1.93, 40.99], [-10.57, -1.42, 40.99], [-8.28, -0.86, 40.29], [-6.59, -10.04, 40.3], [-15.18, -6.96, 40.28], [-15.75, -9.36, 39.41], [-11.92, -2.58, 39.02], [-2.14, -0.85, 38.24], [-9.62, -1.93, 38.23], [-12.53, -4.93, 38.24], [-4.49, -7.69, 37.33], [-14.22, -10.0, 37.33], [-11.31, -0.2, 37.32], [-11.91, -2.56, 36.44], [-8.1, -9.37, 36.24], [-9.76, -0.87, 35.35], [-5.82, -8.72, 35.35], [-14.43, -8.31, 35.35], [-0.68, -0.88, 34.44], [-10.37, -3.21, 34.45], [-13.23, -3.61, 34.43], [-8.08, -9.35, 33.55], [-15.74, -9.37, 33.36], [-11.68, -4.26, 32.47], [-1.99, -1.92, 32.46], [-10.61, -1.51, 32.46], [-8.33, -0.88, 31.57], [-6.55, -9.98, 31.55], [-15.12, -6.99, 31.55], [-15.73, -9.32, 30.65], [-11.92, -2.56, 30.5], [-2.08, -0.84, 29.52], [-9.63, -1.95, 29.54], [-12.46, -4.9, 29.61], [-4.53, -7.69, 28.52], [-14.14, -9.94, 28.75], [-11.26, -0.27, 28.6], [-11.93, -2.62, 27.76], [-13.72, -5.92, 27.77], [-5.89, -7.77, 41.01], [-7.84, -5.33, 40.99], [-4.84, -4.82, 40.99], [-2.55, -4.26, 40.29], [-6.59, -3.25, 40.3], [-3.72, -0.17, 40.28], [-4.28, -2.57, 39.41], [-6.19, -5.98, 39.02], [-7.87, -4.25, 38.24], [-3.89, -5.32, 38.23], [-6.8, -8.33, 38.24], [-4.49, -0.9, 37.33], [-2.76, -3.21, 37.33], [-5.58, -3.59, 37.32], [-6.18, -5.96, 36.44], [-8.1, -2.58, 36.24], [-4.03, -4.26, 35.35], [-5.82, -1.92, 35.35], [-2.97, -1.52, 35.35], [-6.41, -4.27, 34.44], [-4.64, -6.6, 34.45], [-7.5, -7.0, 34.43], [-8.08, -2.56, 33.55], [-4.28, -2.58, 33.36], [-5.93, -7.65, 32.46], [-7.72, -5.32, 32.46], [-4.88, -4.92, 32.46], [-2.59, -4.28, 31.57], [-6.56, -3.2, 31.58], [-3.65, -0.2, 31.55], [-4.26, -2.55, 30.72], [-6.19, -5.98, 30.5], [-7.87, -4.3, 29.59], [-3.92, -5.39, 29.49], [-6.73, -8.31, 29.52], [-4.52, -0.81, 28.75], [-2.71, -3.21, 28.76], [-5.56, -3.67, 28.72], [-6.27, -5.93, 27.73], [-8.06, -9.32, 27.78], [-5.89, -0.97, 41.01], [-13.57, -8.73, 40.99], [-10.57, -8.21, 40.99], [-8.28, -7.65, 40.29], [-12.32, -6.65, 40.3], [-9.45, -3.57, 40.28], [-10.01, -5.97, 39.41], [-11.92, -9.37, 39.02], [-13.6, -7.64, 38.24], [-9.62, -8.72, 38.23], [-6.8, -1.54, 38.24], [-10.22, -4.3, 37.33], [-8.49, -6.61, 37.33], [-11.31, -6.99, 37.32], [-11.91, -9.35, 36.44], [-13.83, -5.98, 36.24], [-9.76, -7.66, 35.35], [-11.55, -5.32, 35.35], [-8.7, -4.91, 35.35], [-12.14, -7.67, 34.44], [-10.37, -10.0, 34.45], [-7.5, -0.21, 34.43], [-13.82, -5.95, 33.55], [-10.01, -5.97, 33.36], [-5.94, -0.86, 32.46], [-13.46, -8.72, 32.45], [-10.61, -8.31, 32.46], [-8.31, -7.68, 31.58], [-12.29, -6.6, 31.58], [-9.39, -3.6, 31.57], [-9.99, -5.95, 30.71], [-11.9, -9.37, 30.49], [-13.59, -7.64, 29.52], [-9.62, -8.68, 29.56], [-6.79, -1.54, 29.55], [-10.25, -4.31, 28.66], [-8.47, -6.58, 28.72], [-11.26, -6.99, 28.66], [-11.87, -9.26, 27.78], [-8.05, -2.68, 27.79]], "relaxed_positions_A": [[-7.23, -7.18, 6.99], [-7.17, -3.84, 7.58], [-7.18, -1.3, 8.37], [-11.18, -8.3, 8.33], [-8.65, -8.77, 8.34], [-10.32, -0.52, 8.54], [-7.19, -4.31, 9.02], [-10.05, -9.22, 8.91], [-7.21, -5.89, 9.12], [-5.93, -3.79, 9.8], [-8.43, -3.77, 9.78], [-10.06, -5.91, 9.88], [-10.02, -9.07, 10.46], [-7.16, -8.31, 10.81], [-10.04, -1.86, 10.95], [-7.16, -0.93, 11.29], [-7.17, -4.12, 12.34], [-11.3, -6.6, 12.42], [-8.76, -6.61, 12.42], [-10.03, -4.44, 12.51], [-7.16, -0.83, 12.84], [-10.03, -5.92, 13.01], [-7.16, -9.53, 13.34], [-5.89, -1.51, 13.42], [-8.44, -1.51, 13.42], [-10.03, -9.26, 13.57], [-10.03, -6.01, 14.55], [-7.16, -7.04, 14.72], [-10.03, -3.15, 14.92], [-7.16, -4.17, 15.1], [-7.16, -0.93, 16.08], [-11.3, -8.68, 16.23], [-8.76, -8.68, 16.23], [-10.03, -0.65, 16.31], [-7.16, -4.26, 16.64], [-10.03, -9.36, 16.81], [-7.16, -5.75, 17.14], [-5.89, -3.59, 17.22], [-8.44, -3.59, 17.22], [-10.03, -6.02, 17.37], [-10.03, -9.27, 18.35], [-7.16, -8.24, 18.52], [-10.03, -1.94, 18.72], [-7.16, -0.92, 18.89], [-7.16, -4.17, 19.88], [-11.3, -6.6, 20.03], [-8.76, -6.6, 20.03], [-10.03, -4.44, 20.11], [-7.16, -0.83, 20.44], [-10.03, -5.92, 20.59], [-7.19, -9.55, 20.92], [-5.88, -1.51, 21.01], [-8.4, -1.55, 21.03], [-10.07, -9.28, 21.05], [-10.1, -5.94, 22.13], [-8.01, -7.29, 23.2], [-9.83, -3.26, 22.77], [-7.21, -4.92, 23.49], [-7.35, -0.71, 23.62], [-11.04, -8.79, 23.6], [-9.16, -8.92, 25.38], [-10.42, -0.41, 23.56], [-6.95, -4.37, 24.88], [-10.46, -9.49, 24.83], [-6.53, -5.66, 25.9], [-5.73, -3.45, 24.85], [-8.17, -3.69, 25.47], [-10.0, -5.97, 26.04], [-11.69, -9.3, 25.95], [-9.63, -0.63, 26.29], [-12.96, -7.18, 6.99], [-12.9, -3.84, 7.58], [-1.45, -1.3, 8.37], [-5.45, -8.3, 8.33], [-14.38, -8.77, 8.34], [-4.58, -0.52, 8.54], [-12.92, -4.31, 9.02], [-15.78, -9.22, 8.91], [-12.94, -5.89, 9.12], [-11.66, -3.79, 9.8], [-2.7, -3.77, 9.78], [-4.32, -5.91, 9.88], [-15.75, -9.07, 10.46], [-12.9, -8.31, 10.81], [-4.31, -1.86, 10.95], [-1.43, -0.93, 11.29], [-12.9, -4.12, 12.34], [-5.56, -6.6, 12.42], [-14.49, -6.61, 12.42], [-4.3, -4.44, 12.51], [-1.43, -0.83, 12.84], [-4.3, -5.92, 13.01], [-12.9, -9.53, 13.34], [-11.62, -1.51, 13.42], [-2.7, -1.51, 13.42], [-15.76, -9.26, 13.57], [-4.3, -6.01, 14.55], [-12.9, -7.04, 14.72], [-4.3, -3.15, 14.92], [-12.9, -4.17, 15.1], [-1.43, -0.93, 16.08], [-5.57, -8.68, 16.23], [-14.49, -8.68, 16.23], [-4.3, -0.65, 16.31], [-12.9, -4.26, 16.64], [-15.76, -9.36, 16.81], [-12.9, -5.75, 17.14], [-11.62, -3.59, 17.22], [-2.7, -3.59, 17.22], [-4.3, -6.02, 17.37], [-15.76, -9.27, 18.35], [-12.9, -8.24, 18.52], [-4.3, -1.94, 18.72], [-1.43, -0.92, 18.89], [-12.9, -4.17, 19.88], [-5.57, -6.6, 20.03], [-14.49, -6.6, 20.03], [-4.3, -4.44, 20.11], [-1.43, -0.83, 20.44], [-4.3, -5.92, 20.62], [-12.86, -9.54, 20.96], [-11.67, -1.56, 21.04], [-2.72, -1.52, 21.01], [-15.8, -9.16, 20.94], [-4.14, -5.89, 22.15], [-12.79, -6.87, 22.59], [-4.36, -3.24, 22.58], [-12.33, -3.45, 23.43], [-1.54, -0.76, 23.54], [-5.62, -8.32, 23.01], [-14.59, -8.64, 23.64], [-4.63, -0.81, 24.55], [-12.87, -3.82, 24.81], [-16.09, -9.06, 23.89], [-12.68, -5.28, 25.17], [-12.07, -2.86, 25.9], [-2.88, -3.36, 24.87], [-3.82, -6.45, 25.3], [-16.45, -8.77, 25.35], [-4.36, -2.4, 26.54], [-11.64, -4.38, 40.97], [-2.12, -1.95, 40.95], [-10.58, -1.44, 40.95], [-8.29, -0.88, 40.24], [-6.6, -10.06, 40.26], [-15.19, -6.98, 40.23], [-15.76, -9.38, 39.37], [-11.93, -2.6, 38.97], [-2.15, -0.87, 38.19], [-9.63, -1.94, 38.19], [-12.54, -4.95, 38.19], [-4.5, -7.71, 37.28], [-14.23, -10.02, 37.29], [-11.32, -0.21, 37.27], [-11.92, -2.58, 36.39], [-8.11, -9.39, 36.19], [-9.77, -0.88, 35.31], [-5.83, -8.73, 35.31], [-14.44, -8.32, 35.31], [-0.69, -0.89, 34.4], [-10.38, -3.22, 34.4], [-13.24, -3.62, 34.39], [-8.09, -9.36, 33.51], [-15.75, -9.38, 33.31], [-11.68, -4.27, 32.42], [-2.01, -1.93, 32.43], [-10.62, -1.51, 32.41], [-8.34, -0.89, 31.49], [-6.56, -9.99, 31.47], [-15.13, -7.01, 31.48], [-15.74, -9.34, 30.56], [-11.94, -2.57, 30.49], [-2.11, -0.85, 29.45], [-9.65, -1.96, 29.49], [-12.47, -4.89, 29.55], [-4.55, -7.64, 28.49], [-14.13, -9.94, 28.64], [-11.31, -0.29, 28.54], [-11.92, -2.63, 27.67], [-13.77, -5.91, 27.7], [-5.9, -7.78, 40.97], [-7.85, -5.34, 40.95], [-4.85, -4.83, 40.95], [-2.56, -4.27, 40.24], [-6.6, -3.27, 40.26], [-3.73, -0.19, 40.23], [-4.29, -2.58, 39.37], [-6.2, -5.99, 38.97], [-7.88, -4.26, 38.19], [-3.9, -5.34, 38.19], [-6.81, -8.34, 38.19], [-4.5, -0.92, 37.28], [-2.77, -3.23, 37.29], [-5.59, -3.61, 37.27], [-6.19, -5.97, 36.39], [-8.11, -2.59, 36.19], [-4.04, -4.28, 35.31], [-5.83, -1.94, 35.31], [-2.98, -1.53, 35.31], [-6.42, -4.29, 34.4], [-4.65, -6.62, 34.4], [-7.51, -7.02, 34.39], [-8.09, -2.57, 33.51], [-4.29, -2.59, 33.31], [-5.94, -7.68, 32.42], [-7.74, -5.34, 32.42], [-4.89, -4.92, 32.42], [-2.61, -4.3, 31.51], [-6.57, -3.2, 31.49], [-3.67, -0.22, 31.48], [-4.27, -2.56, 30.64], [-6.2, -6.01, 30.47], [-7.89, -4.3, 29.51], [-3.93, -5.37, 29.48], [-6.76, -8.32, 29.45], [-4.56, -0.77, 28.7], [-2.69, -3.22, 28.69], [-5.61, -3.7, 28.66], [-6.26, -5.92, 27.67], [-8.13, -9.31, 27.69], [-5.9, -0.99, 40.97], [-13.58, -8.74, 40.95], [-10.58, -8.23, 40.95], [-8.29, -7.67, 40.24], [-12.33, -6.66, 40.26], [-9.46, -3.58, 40.23], [-10.02, -5.98, 39.37], [-11.93, -9.39, 38.97], [-13.61, -7.66, 38.19], [-9.63, -8.73, 38.19], [-6.81, -1.55, 38.19], [-10.23, -4.31, 37.28], [-8.5, -6.62, 37.29], [-11.32, -7.0, 37.27], [-11.92, -9.37, 36.39], [-13.84, -5.99, 36.19], [-9.77, -7.67, 35.31], [-11.56, -5.34, 35.31], [-8.71, -4.93, 35.31], [-12.15, -7.68, 34.4], [-10.38, -10.01, 34.4], [-7.51, -0.23, 34.39], [-13.83, -5.97, 33.51], [-10.02, -5.99, 33.31], [-5.95, -0.88, 32.42], [-13.48, -8.73, 32.42], [-10.62, -8.32, 32.43], [-8.33, -7.69, 31.52], [-12.31, -6.6, 31.49], [-9.4, -3.62, 31.5], [-9.99, -5.95, 30.64], [-11.93, -9.36, 30.48], [-13.61, -7.65, 29.46], [-9.65, -8.68, 29.52], [-6.82, -1.55, 29.48], [-10.26, -4.31, 28.55], [-8.47, -6.59, 28.64], [-11.29, -6.99, 28.6], [-11.87, -9.26, 27.7], [-8.1, -2.64, 27.68]], "largest_force_eV_per_A": 0.046}, "notes_on_the_results": {"warnings": ["Tl₂BeF₄'s bare levels, and so the dipole, are those of its partly filled plane, and may be far from a real surface's. So may the line-up, where the crystals hardly bond.", "The joined cell has rearranged, moving an atom of F in Tl₂BeF₄ by 1.7 Å, and another search could end elsewhere."]}, "run_times": ["structure search with the learned potential PET-MAD and D3 (260 atoms): 1,608 s on 16 vCPUs (AMD EPYC).", "r²SCAN+rVV10 potentials and edges of a bulk crystal in our DFT code (28 atoms): 10 s on 16 vCPUs (AMD EPYC).", "HSE06 band edges of a bulk crystal in our DFT code (28 atoms): 10 s on 60 vCPUs (AMD EPYC).", "r²SCAN+rVV10 relaxation of a slab in our DFT code, 7 runs (120 to 260 atoms): 111 to 1,439 s each on 16 vCPUs (AMD EPYC, Intel Xeon).", "r²SCAN+rVV10 single point of a slab in our DFT code, 3 runs (260 atoms): 450 to 632 s each on 60 vCPUs (AMD EPYC, Intel Xeon).", "r²SCAN+rVV10 single point of a slab in our DFT code, 4 runs (120 to 140 atoms): 230 to 447 s each on 16 vCPUs (Intel Xeon)."]}